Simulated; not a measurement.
{"series": "Adsorption of MeNH2 on monoclinic HfO₂(-111), beyond DFT", "what_changes": "how the surface is ended", "about": "These values are gathered from the members' own records, and the series may have further members that aren't given here. A pair of members is compared in the methods that have both. The methods disagree on it if two put it in opposite orders, each by more than any stated margin, and it's otherwise too close to tell if one is within that margin. Signs are counted likewise. A percentage is null where the mean size is within the margin. Agreement between methods doesn't show that they're right.", "quantities": [{"quantity": "adsorption energy, in eV", "methods_and_checks": ["Plane-wave PAW DFT, with one adsorbate in a periodic slab's cell. A learned potential proposed the poses, r²SCAN+rVV10 relaxed the best, and the other functionals took its lowest structure, which they relaxed again on metals and left as it was elsewhere, so another form may be lower in them. Each value is for the lowest structure found in which the adsorbate stays whole, counted from the clean slab and the free adsorbate, and is negative for binding. A member that reacted in every start, or in effect in its lowest structure, is missing. Reactions weren't searched for and no barrier was calculated, so a member with no remark on a lower product may be only metastable too. Members can also differ in their cell, as each one's coverage shows, and unlike surfaces in their slab's thickness and in how fully they're ended. The methods beyond DFT are single points on r²SCAN+rVV10's structures. The RPA takes the whole slab and PBEsol's orbitals, and rSE adds renormalised single excitations. A CCSD(T)-corrected value is RPA+rSE's on the slab, or failing that r²SCAN+rVV10's, plus CCSD(T)'s difference from it on a capped cluster."], "members": [{"member": "bare monoclinic HfO₂(-111)", "note": "0.8 per nm²; N bonded to the surface's Hf at 2.34 Å, hydrogen-bonded; in RPA+rSE its class is unchecked against measurements", "RPA+rSE": -1.61, "RPA": -1.47, "r²SCAN+rVV10": -1.61, "rev-vdW-DF2": -1.44, "RPBE-D3": -1.39, "HSE06-D3": -1.59, "ωB97M-V": -1.63}, {"member": "fluorinated monoclinic HfO₂(-111), with 18.3 F per nm²", "note": "0.8 per nm²; N bonded to the surface's Hf at 2.36 Å, hydrogen-bonded, with 1 Hf–F bond of the slab opened; counted from a metastable form of the clean slab; in r²SCAN+rVV10 its class is unchecked against measurements; in RPA+rSE its class is unchecked against measurements", "RPA+rSE": -1.62, "RPA": -1.58, "r²SCAN+rVV10": -1.65, "rev-vdW-DF2": -1.42, "RPBE-D3": -1.29, "HSE06-D3": -1.63, "ωB97M-V": -1.65}, {"member": "hydroxylated monoclinic HfO₂(-111), with 2.3 terminal OH and 2.3 bridging OH per nm²", "note": "0.8 per nm²; N bonded to the surface's Hf at 2.35 Å, hydrogen-bonded; in r²SCAN+rVV10 its class is unchecked against measurements; in RPA+rSE its class is unchecked against measurements", "RPA+rSE": -1.61, "RPA": -1.49, "r²SCAN+rVV10": -1.59, "rev-vdW-DF2": -1.44, "RPBE-D3": -1.39, "HSE06-D3": -1.59, "ωB97M-V": -1.63}], "agreement": {"margin": 0.05, "all methods": {"on_each_member's_sign": {"agree": 3, "disagree": 0}, "on_each_pair's_order": {"agree": 0, "disagree": 2, "too_close_to_tell": 1}}, "RPA against RPA+rSE": {"on_each_member's_sign": {"agree": 3, "disagree": 0}, "on_each_pair's_order": {"agree": 0, "disagree": 0, "too_close_to_tell": 3}, "mean_difference": 0.1, "mean_absolute_difference_as_percent_of_the_mean_size": 6.2, "mean_absolute_difference_in_changes_between_members_as_percent_of_their_mean_size": null}, "r²SCAN+rVV10 against RPA+rSE": {"on_each_member's_sign": {"agree": 3, "disagree": 0}, "on_each_pair's_order": {"agree": 0, "disagree": 0, "too_close_to_tell": 3}, "mean_difference": -0.00333, "mean_absolute_difference_as_percent_of_the_mean_size": 1.0, "mean_absolute_difference_in_changes_between_members_as_percent_of_their_mean_size": null}, "rev-vdW-DF2 against RPA+rSE": {"on_each_member's_sign": {"agree": 3, "disagree": 0}, "on_each_pair's_order": {"agree": 0, "disagree": 0, "too_close_to_tell": 3}, "mean_difference": 0.18, "mean_absolute_difference_as_percent_of_the_mean_size": 11.2, "mean_absolute_difference_in_changes_between_members_as_percent_of_their_mean_size": null}, "RPBE-D3 against RPA+rSE": {"on_each_member's_sign": {"agree": 3, "disagree": 0}, "on_each_pair's_order": {"agree": 0, "disagree": 0, "too_close_to_tell": 3}, "mean_difference": 0.257, "mean_absolute_difference_as_percent_of_the_mean_size": 15.9, "mean_absolute_difference_in_changes_between_members_as_percent_of_their_mean_size": null}, "HSE06-D3 against RPA+rSE": {"on_each_member's_sign": {"agree": 3, "disagree": 0}, "on_each_pair's_order": {"agree": 0, "disagree": 0, "too_close_to_tell": 3}, "mean_difference": 0.01, "mean_absolute_difference_as_percent_of_the_mean_size": 1.0, "mean_absolute_difference_in_changes_between_members_as_percent_of_their_mean_size": null}, "ωB97M-V against RPA+rSE": {"on_each_member's_sign": {"agree": 3, "disagree": 0}, "on_each_pair's_order": {"agree": 0, "disagree": 0, "too_close_to_tell": 3}, "mean_difference": -0.0233, "mean_absolute_difference_as_percent_of_the_mean_size": 1.4, "mean_absolute_difference_in_changes_between_members_as_percent_of_their_mean_size": null}}}]}